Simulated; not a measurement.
{"property": "nucleation of a metal on a surface: a small cluster, flat against heaped", "metal": "Co", "atoms": 5, "substrate": "monolayer MoTe₂", "series": ["Co clusters on monolayer MoTe₂, by the number of atoms", "Clusters of 5 atoms on monolayer MoTe₂, by the metal", "Clusters of 5 Co atoms, by the substrate"], "slab": "It's one free-standing layer. Its cell has 48 atoms.", "method": "Plane-wave PAW DFT in our DFT code, with a dipole correction, a 2×2 k-mesh and 0.03 eV of Gaussian smearing, from which the energies are extrapolated to none. r²SCAN+rVV10 (cutoff 510 eV) chose the structures. PBEsol (420 eV) and rev-vdW-DF2 (420 eV) relaxed those again wherever they give a value, with no wider search. Each of these has its own lattice constant. In our DFT code each final energy had a search for lower electronic states with collinear spins, which doesn't try every magnetic order. There is no spin–orbit, zero-point or thermal term, and no vibrations were calculated. The free atom is in each method's lowest state, which needn't be the real atom's.", "search": "The learned potentials PET-MAD-S v1.6.0 and PET-OMat-S v1.0.0 (with D3) and a third one relaxed 590 random, grown and altered starts, some of them as deep as the lone adatom, and any that split or came within 4.3 Å of its periodic image was dropped. r²SCAN+rVV10 at 450 eV on a 1×1 k-mesh shifted off Γ began to relax 26 of their low structures, and went on with 9, of which 4 had the full settings. A potential also chose some of the relaxations' steps, but every structure here ends on DFT's own forces (at most 0.06 eV/Å, or 0.08 in the other relaxed methods).", "definitions": "A cluster is heaped if an atom sits on top of others, or stands over 1.2 Å above one and clearly further from the slab, so an upright one counts. Any other is called flat, and can be tilted, puckered or even three-dimensional. Either may be a saddle. One under which a bond of the slab has parted counts apart, as reacted. Reactions, alloying and defects weren't searched for. But for their difference, the energies are of the lower of flat and heaped, and a positive binding is a gain.", "known_errors": "This method missed our own marks against measurements. In r²SCAN+rVV10, dimers' binding on metals had a median error of 47% (0.09 eV; always guessing the measured median gives 34%), too strong in 6 of 14, with the right sign in 10 of 11 changes over 0.1 eV. Lone atoms' binding, nearly all on metals, had a median error of 26% (0.53 eV; always guessing the measured median gives 15%), too strong in 21 of 26, with the right sign in 48 of 62 changes over 0.1 eV. Whether the flat cluster of six is the lower gave the observed wetting in 50 of 59 pairs, and wrongly said 'wets' in 9 and 'does not wet' in 0, while guessing that metals alone are wetted gets 50. No nitride, silica or passivated face was among these. A search of twice the effort from another seed, on 25 random pairs of this sort, ended over 0.1 eV lower for 8 of 129 structures and as much higher for 1 (by at most 1.2 eV, or 11% of that one's binding against free atoms). It found 6 forms that the first hadn't, and missed 3. With a denser mesh (and a metal one layer thicker) or a wider sheet, the binding per atom of 12 clusters of four against free atoms moved by at most 0.09 eV (2%). Heaped less flat moved by at most 0.11 eV (10% of its mean size), but for one case whose new search missed the lowest heap, by 2.0 eV.", "doubts": ["Some of these results are doubtful; see the notes after them."], "note": "Its flat form's atoms differ in height by 1.6 Å, so that form isn't a level layer. Its heaped form reaches 2.0 Å deeper than the flat one, into the surface or a hollow of it, and so isn't a mound on top.", "energies_eV": {"heaped less flat, for the whole cluster (positive if flat is lower)": {"r²SCAN+rVV10": -1.12, "PBEsol": -1.0, "rev-vdW-DF2": -1.09}, "binding per atom, against lone adatoms": {"r²SCAN+rVV10": -0.54, "PBEsol": -0.66, "rev-vdW-DF2": -0.61}, "energy per atom over the bulk metal": {"r²SCAN+rVV10": 2.0, "PBEsol": 1.95, "rev-vdW-DF2": 1.9}, "binding per atom, against free atoms": {"r²SCAN+rVV10": 2.89, "PBEsol": 3.87, "rev-vdW-DF2": 3.27}}, "agreement_on_the_sign": {"heaped less flat, for the whole cluster (positive if flat is lower)": "all 3 methods agree", "binding per atom, against lone adatoms": "all 3 methods agree"}, "reacted_over_the_lowest_intact_in_r²SCAN+rVV10_eV": -4.44, "structures_in_r²SCAN+rVV10": {"surface_cell_ang": [[14.16, 0.0], [7.08, 12.26]], "flat": {"shape": "three-dimensional", "raised_atoms": 0, "distances_between_neighbours_ang": [2.19, 2.26, 2.33, 2.33, 2.34, 2.34, 3.17], "each_atom's_nearest_in_the_slab_ang": ["Te 2.36, Te 2.36, Te 2.40", "Te 3.01, Te 3.01", "Te 2.40, Te 2.47, Te 2.53", "Te 2.40, Te 2.47, Te 2.53", "Te 2.85"], "heights_over_the_clean_slab's_highest_atom_but_H_ang": [1.1, 2.31, 1.26, 1.25, 2.74], "largest_move_of_a_slab_atom_but_H_ang": 0.24, "bader_charge_e": 0.19, "atoms'_Hirshfeld_moments_muB": [0.7, 1.9, 1.3, 1.3, 2.1], "moment_of_the_cell_muB": 7.0, "highest_filled_and_lowest_empty_level_on_the_mesh_from_the_vacuum_eV": [-4.45, -4.0], "binding_within_the_cluster_lifted_off_and_frozen_eV": 9.1, "binding_of_that_frozen_cluster_to_the_slab_eV": 4.24, "distance_to_its_periodic_image_ang": 10.6, "atoms_from_its_middle_ang": ["Co -2.12 1.22 -0.63", "Co -0.53 0.31 0.57", "Co -0.16 -1.74 -0.48", "Co 1.42 1.01 -0.48", "Co 1.39 -0.80 1.01"], "nearest_slab_atoms_ang": ["Te -2.18 -0.91 -1.63", "Te -0.30 2.34 -1.63", "Te -3.97 2.29 -1.71", "Te 1.67 -0.96 -1.83", "Te 3.30 2.22 -1.67", "Te -0.28 -3.97 -1.67", "Mo -2.12 1.22 -3.48", "Mo -0.31 -1.90 -3.48", "Mo 1.49 1.21 -3.48"]}, "heaped": {"shape": "three-dimensional", "raised_atoms": 3, "distances_between_neighbours_ang": [2.26, 2.39, 2.39, 2.44, 2.44, 2.72, 2.82, 2.83], "each_atom's_nearest_in_the_slab_ang": ["Mo 2.37, Mo 2.38, Mo 2.46, Te 2.53, Te 2.54, Te 2.55", "Te 2.44, Te 2.47, Te 2.53", "Te 2.44, Te 2.47, Te 2.53", "Te 2.55, Te 2.55", "Te 3.06"], "heights_over_the_clean_slab's_highest_atom_but_H_ang": [-0.93, 1.17, 1.16, 1.67, 2.88], "largest_move_of_a_slab_atom_but_H_ang": 0.36, "bader_charge_e": 0.3, "atoms'_Hirshfeld_moments_muB": [0.6, 1.5, 1.5, 1.8, 2.2], "moment_of_the_cell_muB": 7.0, "highest_filled_and_lowest_empty_level_on_the_mesh_from_the_vacuum_eV": [-4.05, -3.75], "binding_within_the_cluster_lifted_off_and_frozen_eV": 9.35, "binding_of_that_frozen_cluster_to_the_slab_eV": 5.12, "distance_to_its_periodic_image_ang": 10.8, "atoms_from_its_middle_ang": ["Co 0.38 0.22 -2.12", "Co -1.25 1.19 -0.02", "Co 0.41 -1.68 -0.03", "Co 1.06 0.61 0.48", "Co -0.59 -0.34 1.69"], "nearest_slab_atoms_ang": ["Mo 0.44 -2.02 -2.89", "Mo -1.53 1.39 -2.89", "Te -1.65 -0.95 -1.12", "Mo 2.41 1.39 -2.88", "Te 2.46 -0.82 -1.10", "Te 0.52 2.54 -1.10", "Te 0.42 -4.00 -1.04", "Te -3.25 2.37 -1.04", "Te -1.32 -0.76 -4.61", "Te 2.17 -0.76 -4.62", "Te 0.43 2.26 -4.62"]}, "reacted": {"shape": "three-dimensional", "distances_between_neighbours_ang": [2.32, 2.5, 2.54, 2.56, 2.6, 2.63, 2.73], "each_atom's_nearest_in_the_slab_ang": ["Mo 2.43, Mo 2.47, Te 2.56, Te 2.65, Mo 2.78", "Mo 2.39, Mo 2.44, Te 2.55, Te 2.58, Te 2.65", "Mo 2.48, Mo 2.52, Te 2.60, Te 2.60, Te 2.66", "Te 2.40, Te 2.56, Te 2.57, Mo 2.68", "Mo 2.53, Mo 2.56, Te 2.59, Mo 2.65"], "heights_over_the_clean_slab's_highest_atom_but_H_ang": [-0.54, -0.65, -0.55, 0.91, -0.35], "slab_bonds_parted": {"Mo–Te": 6}, "largest_move_of_a_slab_atom_but_H_ang": 2.28, "bader_charge_e": 0.26, "atoms'_Hirshfeld_moments_muB": [1.4, 1.2, 1.3, 1.9, 2.0], "moment_of_the_cell_muB": 9.0, "highest_filled_and_lowest_empty_level_on_the_mesh_from_the_vacuum_eV": [-4.95, -4.45], "distance_to_its_periodic_image_ang": 8.9, "atoms_from_its_middle_ang": ["Co -0.79 -0.38 -0.30", "Co 0.55 -2.60 -0.41", "Co 1.76 -0.37 -0.31", "Co 0.19 1.16 1.14", "Co -1.71 2.19 -0.12"], "nearest_slab_atoms_ang": ["Mo 2.61 -2.32 -1.59", "Te -1.53 2.17 2.47", "Mo 0.39 1.37 -1.52", "Mo -1.54 -2.32 -1.64", "Mo -1.08 3.98 -1.79", "Te 0.55 -1.31 1.78", "Te 2.44 2.06 0.32", "Te -3.11 -1.25 0.31", "Mo -2.98 0.63 -1.69", "Te -1.26 -4.33 0.26", "Te 2.42 -4.35 0.28", "Te 4.21 -1.21 0.31", "Mo 4.12 0.80 -1.54", "Mo 0.60 -5.28 -1.55", "Te -2.85 4.87 0.13", "Te 0.53 -1.05 -2.92", "Te -4.63 1.80 0.15"]}}, "lone_adatom": {"binding_against_the_free_atom_eV": {"r²SCAN+rVV10": 3.43, "PBEsol": 4.53, "rev-vdW-DF2": 3.88}, "in_r²SCAN+rVV10": {"each_atom's_nearest_in_the_slab_ang": ["Mo 2.34, Mo 2.38, Mo 2.38, Te 2.54, Te 2.54, Te 2.54"], "heights_over_the_clean_slab's_highest_atom_but_H_ang": [-1.4], "largest_move_of_a_slab_atom_but_H_ang": 0.31, "bader_charge_e": -0.07, "atoms'_Hirshfeld_moments_muB": [0.9], "moment_of_the_cell_muB": 1.0, "highest_filled_and_lowest_empty_level_on_the_mesh_from_the_vacuum_eV": [-4.79, -4.14]}}, "free_atom's_unpaired_electrons": {"r²SCAN+rVV10": 3.0, "PBEsol": 3.0, "rev-vdW-DF2": 3.0, "HSE06+D3(BJ)": 3.0, "r²SCAN+rVV10 in VASP": 3.0}, "bulk_metal_cohesive_energy_eV": {"r²SCAN+rVV10": 4.89, "PBEsol": 5.82, "rev-vdW-DF2": 5.17}, "fcc_Co_over_the_hcp_that_is_the_reference_eV": {"r²SCAN+rVV10": -0.04, "PBEsol": 0.02, "rev-vdW-DF2": 0.02}, "clean_slab_in_r²SCAN+rVV10": {"band_edges_from_the_vacuum_on_a_3x3_mesh_through_Gamma_eV": [-5.07, -3.9]}, "other_runs": "Those of the lone adatom, the clean slab and the other references are in this pair's record of two atoms, and each smaller cluster's in its own.", "notes_on_the_results": {"doubts": ["The lone adatom lies 1.4 Å below the slab's highest atom but H, and so in the surface or a hollow of it.", "An atom of the heaped cluster of 4 lies 0.9 Å below the slab's highest atom but H, and so in the surface or a hollow of it.", "An atom of the heaped cluster lies 0.9 Å below the slab's highest atom but H, and so in the surface or a hollow of it.", "In r²SCAN+rVV10 the lone adatom has sunk into the surface, while 4 of the 5 atoms of the cluster that the energies use lie over 1.5 Å higher. So its bindings against lone adatoms include the cost of bringing those up, and don't say how atoms bind when they meet on top of the surface.", "With 3 Co, a heaped structure that was about 1.1 eV lower on the rough settings didn't keep that form as it was relaxed further. So the heaped one that is left lies high, and the energies that would rest on it are left out.", "With 4 Co, a flat structure that was about 2.6 eV lower on the rough settings didn't keep that form as it was relaxed further. So the flat one that is left lies high, and the energies that would rest on it are left out.", "With 2, 3, 4 and 5 Co a reacted structure lies lower in r²SCAN+rVV10, so the intact ones that the energies use are only metastable."]}, "run_times": ["relaxations with a learned potential, and not DFT, 5 runs (53 atoms): 1 to 17 s each on one shared H100.", "search for a cluster's structures on the learned potential PET-MAD-S v1.6.0 (53 atoms): 247 s on 8 vCPUs (Intel Xeon).", "search for a cluster's structures on the learned potential PET-OMat-S v1.0.0 (53 atoms): 161 s on 8 vCPUs (Intel Xeon).", "r²SCAN+rVV10 points of a first look at a cluster, in our DFT code, 10 runs (53 atoms): 211 to 1,026 s each on 8 vCPUs (AMD EPYC, Intel Xeon).", "r²SCAN+rVV10 points of a first look at a cluster (first steps chosen on PET-MAD-S v1.6.0, corrected to them), in our DFT code, 8 runs (53 atoms): 205 to 723 s each on 8 vCPUs (AMD EPYC, AMD EPYC 9755, Intel Xeon).", "r²SCAN+rVV10 points of a first look at a cluster (first steps chosen on PET-OMat-S v1.0.0, corrected to them), in our DFT code, 6 runs (53 atoms): 210 to 934 s each on 8 vCPUs (AMD EPYC, AMD EPYC 9755, Intel Xeon).", "r²SCAN+rVV10 points that relax a cluster (first steps chosen on PET-OMat-S v1.0.0, corrected to them), in our DFT code, 2 runs (53 atoms): 365 to 539 s each on 8 vCPUs (AMD EPYC, Intel Xeon).", "r²SCAN+rVV10 points that relax a cluster, in our DFT code (53 atoms): 254 s on 8 vCPUs (Intel Xeon).", "r²SCAN+rVV10 points that relax a cluster (first steps chosen on PET-MAD-S v1.6.0, corrected to them), in our DFT code, 4 runs (53 atoms): 401 to 1,414 s each on 8 vCPUs (AMD EPYC, AMD EPYC 9755, Intel Xeon).", "r²SCAN+rVV10 points that relax a cluster, with the search for lower states (first steps chosen on PET-OMat-S v1.0.0, corrected to them), in our DFT code (53 atoms): 2,915 s on 16 vCPUs (AMD EPYC 9755).", "r²SCAN+rVV10 points that relax a cluster, with the search for lower states (first steps chosen on PET-MAD-S v1.6.0, corrected to them), in our DFT code, 2 runs (53 atoms): 2,312 to 2,558 s each on 16 vCPUs (AMD EPYC, Intel Xeon 6975P-C).", "search for a cluster's structures at the lone adatom's depth, on the learned potential PET-MAD-S v1.6.0, 2 runs (53 atoms): 75 to 131 s each on 16 vCPUs (AMD EPYC, Intel Xeon).", "search for a cluster's structures at the lone adatom's depth, on the learned potential PET-OMat-S v1.0.0, 2 runs (53 atoms): 74 to 99 s each on 16 vCPUs (Intel Xeon).", "r²SCAN+rVV10 points of a first look at a cluster (first steps chosen on PET-MAD-S v1.6.0, corrected to them), in our DFT code (53 atoms): 19 s on one H100.", "r²SCAN+rVV10 points of a first look at a cluster (first steps chosen on PET-OMat-S v1.0.0, corrected to them), in our DFT code (53 atoms): 20 s on one H100.", "r²SCAN+rVV10 points that relax a cluster (first steps chosen on PET-OMat-S v1.0.0, corrected to them), in our DFT code (53 atoms): 22 s on one H100.", "r²SCAN+rVV10 points that relax a cluster (first steps chosen on PET-MAD-S v1.6.0, corrected to them), in our DFT code (53 atoms): 34 s on one H100.", "r²SCAN+rVV10 points that relax a cluster, with the search for lower states (first steps chosen on PET-OMat-S v1.0.0, corrected to them), in our DFT code (53 atoms): 62 s on one H100.", "PBEsol points that relax a cluster, with the search for lower states (first steps chosen on PET-OMat-S v1.0.0, corrected to them), in our DFT code (53 atoms): 693 s on 16 vCPUs (AMD EPYC).", "rev-vdW-DF2 points that relax a cluster, with the search for lower states (first steps chosen on PET-OMat-S v1.0.0, corrected to them), in our DFT code (53 atoms): 946 s on 16 vCPUs (Intel Xeon).", "r²SCAN+rVV10 single points of a cluster lifted off its slab, with the search for lower states, in our DFT code, 2 runs (5 atoms): 910 to 2,082 s each on 8 vCPUs (AMD EPYC, Intel Xeon).", "PBEsol points that relax a cluster, with the search for lower states (first steps chosen on PET-MAD-S v1.6.0, corrected to them), in our DFT code (53 atoms): 1,021 s on 16 vCPUs (AMD EPYC).", "rev-vdW-DF2 points that relax a cluster, with the search for lower states (first steps chosen on PET-MAD-S v1.6.0, corrected to them), in our DFT code (53 atoms): 936 s on 16 vCPUs (AMD EPYC)."]}